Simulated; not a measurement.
{"formula": "Sr2Pd5Ge4", "space_group": "Cmce", "property": "Bader charges", "method": {"name": "r²SCAN, with Bader's analysis of the density", "program": "our DFT code", "known_error": "In our tests on over 100 crystals, our DFT code's and VASP's mean charges of an element differed by 0.01 e in the median, and by about 0.3 e at most, in perchlorates, where our DFT code's match a calculation with all the electrons."}, "notes": ["Sites are numbered by element in the order of the structure's list, and are given only where an element's atoms differ by 0.05 e or more.", "A Bader charge is not an oxidation state: in a salt it's usually smaller, and in an alloy it also counts how the atoms share the space.", "Our own script averages the atoms' charges, and gives any maximum of the density on a bond between two like atoms of a non-metal or metalloid to those atoms.", "Electrons between the atoms, as in an electride, count as an atom's unless the density has a maximum there."], "structure": {"cell": {"a": 10.509, "b": 14.332, "c": 5.841}, "sites": [["Sr", "8f", 0, 0.1405, 0.467], ["Pd", "4a", 0, 0, 0], ["Pd", "8e", 0.25, 0.024, 0.25], ["Pd", "8e", 0.25, 0.2269, 0.25], ["Ge", "16g", 0.166, 0.1258, 0.9396]], "relaxed_in": "r²SCAN", "starting_structure": "a guess, made by putting other elements into another crystal's structure, and relaxing or resizing it with learned potentials"}, "values": {"mean_charges_e": {"Sr": 1.44, "Pd": -0.58, "Ge": 0.0}, "charges_of_unlike_sites_e": {"Pd1": -0.55, "Pd2": -0.54, "Pd3": -0.64}, "mean_basin_volumes_Å3": {"Sr": 19.6, "Pd": 21.1, "Ge": 18.9}}, "ground_state": {"method": "r²SCAN", "program": "our DFT code", "energy_above_hull_meV_per_atom": 4, "magnetic_order": "none"}, "run_times": {"this_property": ["Our DFT code, r²SCAN single point with Bader charges (22 atoms, 224 k-points): 32 s on 16 vCPUs (Intel Xeon)."]}}